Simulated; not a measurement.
{"formula": "SrRhPtGe2", "space_group": "P4/nmm", "property": "plasma frequency and Fermi velocity", "method": {"name": "r²SCAN", "program": "The DFT code and BoltzTraP2 26.3.1", "known_error": "In our tests on 28 metals, its plasma frequencies missed the measured ones by 13% in the median and were mostly too high, most of all in the magnets Fe and FeSn, at 1.7 and 2.6 times the measured."}, "notes": ["BoltzTraP2 interpolated the bands from 276 irreducible k-points. The sums over the Fermi surface are at 300 K, without spin–orbit coupling. The plasma frequency is Drude's, unscreened. All electrons are taken to have one mean free path λ, which isn't calculated. Correlations that make electrons heavier are left out."], "values": {"plasma_frequency_eV": 4.1, "rms_fermi_velocity_1e5_m_per_s": 5.57, "resistivity_times_mean_free_path_1e-16_ohm_m2": 17.3, "lowest_plasma_frequency_eV": 2.92, "highest_plasma_frequency_eV": 4.57, "resistivity_times_mean_free_path_along_best_axis_1e-16_ohm_m2": 13.5, "resistivity_times_mean_free_path_along_worst_axis_1e-16_ohm_m2": 39.3}, "structure": {"origin_choice": 2, "cell": {"a": 4.315, "c": 10.29}, "sites": [["Sr", "2c", 0.25, 0.25, 0.2516], ["Rh", "2a", 0.75, 0.25, 0], ["Pt", "2c", 0.25, 0.25, 0.6276], ["Ge", "2b", 0.75, 0.25, 0.5], ["Ge", "2c", 0.25, 0.25, 0.8791]], "relaxed_in": "r²SCAN", "starting_structure": "a guess, made by putting other elements into another crystal's structure, and relaxing or resizing it with learned potentials"}, "ground_state": {"method": "r²SCAN", "program": "dft", "energy_above_hull_meV_per_atom": 6, "magnetic_order": "none"}, "notes_on_the_results": {"notes": ["The plasma frequency is 4.57 eV in the ab plane and 2.92 along c, with a root mean square of 4.10. On their own k-mesh, these sums have 0.40 states per eV and atom at the Fermi level.", "The resistivity times λ is 13.5 × 10⁻¹⁶ Ω m² in the ab plane and 39.3 along c, with a harmonic mean of 17.3."]}, "run_times": {"this_property": ["r²SCAN single point with band energies (10 atoms, 256 k-points, bands at 50 k-points): 22 s on 4 vCPUs (AMD EPYC).", "r²SCAN single point with band energies, 4 runs (10 atoms, 256 k-points): from 12 s (bands at 276 k-points) to 26 s (bands at 320 k-points) on 16 vCPUs (AMD EPYC), summing to 75 s.", "BoltzTraP2, band interpolation and Boltzmann transport, 3 runs (10 atoms, 9 bands): from 5 s (50 irreducible k-points) to 7 s (126 irreducible k-points) on 4 vCPUs (AMD EPYC), summing to 18 s.", "Together these used 23 vCPU-minutes."]}}